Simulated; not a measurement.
{"property": "ideal tensile strength", "host": "SnS2", "host_structure": "1T", "load": "tension along [0 0 0 1]", "series": ["Ideal strengths of 1T-SnS2", "The ideal strength of 1T crystals in tension along [0 0 0 1]"], "definition": "The crystal is stretched along [0 0 0 1], which is z, with its atoms and the other five stresses relaxed. The x axis is along [2 -1 -1 0]. The ideal strength is the first peak of the true stress against the engineering strain, along a path that keeps the cell's periodicity and the symmetry that the load leaves. It is an upper bound for a crystal with no defects, and real ones usually fail far below it.", "method": "r²SCAN+rVV10, rev-vdW-DF2 and optB88-vdW each relaxed the crystal and followed its own path, in VASP 6.6.1 (a patched build), in a cell of 3 atoms with 1,944 k-points and Gaussian smearing of 0.1 eV. All values are from plane waves to 600 eV and the PAW datasets Sn_d_GW and S_h. Stresses were corrected for the basis's Pulay stress. An optimiser of ours relaxed whatever the load's symmetry leaves free, until what was left should change the stress by about 1% or 0.02 GPa, though a point, even the peak, can be some 6% high where the crystal is about to give way. The highest point was then nudged, within that symmetry, and relaxed again more tightly. A fall of under 2% or 0.03 GPa isn't counted as a peak. The peak is the highest calculated point, so its strain can be off by half a step, and its stress can be about 2% low. The runs had no spin. r²SCAN+rVV10's path was tested near its highest stress, and further back if it was unstable there. The test took the phonons by finite displacements (Phonopy), at the 8 wavevectors of a supercell of 24 atoms with 36 k-points, and long waves in every direction from the elastic constants under that stress. It misses instabilities at other wavevectors, and any that has healed by that strain. Wavevectors are in the conventional cell's reciprocal vectors. Gaps are those on the k-mesh. There is no spin–orbit coupling, zero-point motion or temperature.", "known_errors": "On the cases calculated so far, the main method missed its check against published measurements, most of them taken from abstracts or at second hand: the limit in tension should be at least the strength of the best whiskers, nanowires and sheets, and was 2.4 times that at the median of 31 axes. But it was over 10% below in 5, mostly fcc metals along [1 1 0], whose measurements are themselves doubtful. Over all, the order was right in 84% of the pairs whose measurements differ by over 30%. In a sample of cases, a finer k-mesh with less smearing moved most peaks by under 1%, but several metals' by up to 7%. Where a curve pauses, the mesh can also decide whether that pause counts as the first peak, and so change the value severalfold. Single points in a second code, our DFT code, on the same structures gave most peak stresses within 2%, and all over 1 GPa within 6%. ", "peak_stress_GPa": {"r2SCAN+rVV10": 1.27}, "strain_at_the_peak_percent": {"r2SCAN+rVV10": 11.2, "rev-vdW-DF2": 12.5, "optB88-vdW": 13.4}, "how_the_path_ends": {"r2SCAN+rVV10, rev-vdW-DF2 and optB88-vdW": "The stress passes through a smooth peak."}, "earlier_instability": "In r²SCAN+rVV10 no tested phonon or long wave is clearly unstable at a strain of 8.8%, where the stress is 97% of its highest.", "peak_stress_over_modulus_under_this_load_r2SCAN+rVV10": 0.049, "unstrained_crystal": {"space_group": "P-3m1 (164)", "conventional_cell_to_which_the_indices_refer": {"r2SCAN+rVV10": {"a_ang": 3.663, "c_ang": 5.958, "gamma": 120.0}, "rev-vdW-DF2": {"a_ang": 3.687, "c_ang": 5.882, "gamma": 120.0}, "optB88-vdW": {"a_ang": 3.71, "c_ang": 5.908, "gamma": 120.0}}, "modulus_under_this_load_from_the_elastic_constants_r2SCAN+rVV10_GPa": 25.8, "the_same_from_a_parabola_through_the_path's_first_three_points_r2SCAN+rVV10_GPa": 25.7, "structure_r2SCAN+rVV10": {"cell_ang": [[3.663, 0.0, 0.0], [-1.831, 3.172, 0.0], [0.0, 0.0, 5.958]], "atoms_ang": ["Sn 0.000 0.000 0.000", "S 0.000 2.115 1.464", "S 1.831 1.057 4.494"]}}, "path_r2SCAN+rVV10": {"columns": ["strain_percent", "stress_GPa", "energy_meV_per_atom", "volume_change_percent", "strain_along_x_percent", "strain_along_y_percent", "the_Sn–S_bond_that_stretches_most_ang", "space_between_layers_ang", "gap_eV"], "rows": ["0.0 | 0.0 | 0.0 | 0.0 | 0.0 | 0.0 | 2.572 | 3.029 | 1.73", "1.0 | 0.25 | 0.2 | 0.9 | -0.1 | -0.1 | 2.572 | 3.085 | 1.79", "2.5 | 0.58 | 1.0 | 2.2 | -0.1 | -0.1 | 2.572 | 3.169 | 1.84", "5.0 | 0.94 | 3.8 | 4.5 | -0.2 | -0.2 | 2.573 | 3.313 | 1.85", "7.5 | 1.12 | 7.5 | 6.9 | -0.3 | -0.3 | 2.572 | 3.459 | 1.85", "8.8 | 1.23 | 9.6 | 8.1 | -0.3 | -0.3 | 2.573 | 3.532 | 1.86", "9.4 | 1.24 | 10.7 | 8.7 | -0.3 | -0.3 | 2.573 | 3.569 | 1.86", "10.0 | 1.26 | 11.8 | 9.3 | -0.3 | -0.3 | 2.573 | 3.606 | 1.86", "11.2 | 1.27 | 14.1 | 10.5 | -0.3 | -0.3 | 2.572 | 3.679 | 1.86", "12.5 | 1.26 | 16.3 | 11.8 | -0.3 | -0.3 | 2.572 | 3.754 | 1.86", "15.0 | 1.23 | 20.7 | 14.3 | -0.3 | -0.3 | 2.572 | 3.904 | 1.87", "17.5 | 1.16 | 25.0 | 16.8 | -0.3 | -0.3 | 2.572 | 4.054 | 1.88"]}, "tests_of_stability_r2SCAN+rVV10": {"columns": ["strain_percent", "lowest_phonon", "stiffness_of_the_softest_long_wave_GPa"], "rows": ["8.8 | 0.41 THz at q = (0, 0, 0.5) | 1.7"]}, "at_the_highest_stress_r2SCAN+rVV10": {"space_group": "P-3m1 (164)", "stresses_xx_yy_zz_yz_xz_xy_GPa_tension_positive": [0.0, 0.0, 1.27, 0.0, 0.0, 0.0], "bonds_in_the_cell_with_their_lengths_unstrained_and_here_ang": ["6 Sn–S: 2.57 to 2.57"], "structure": {"cell_ang": [[3.651, 0.0, 0.0], [-1.826, 3.162, 0.0], [0.0, 0.0, 6.628]], "atoms_ang": ["Sn 0.000 0.000 0.000", "S 0.000 2.108 1.475", "S 1.826 1.054 5.154"]}}, "run_times": ["r²SCAN+rVV10 relaxation of the crystal, in VASP (3 atoms): 1,104 s on 16 vCPUs (Intel Xeon).", "r²SCAN+rVV10 relaxations along the path, in VASP (3 atoms): 1,156 s on 16 vCPUs (Intel Xeon).", "r²SCAN+rVV10 phonons and stiffness of the unstrained crystal, in VASP (24 atoms): 2,078 s on 32 vCPUs (AMD EPYC).", "r²SCAN+rVV10 phonons and stiffness of the strained crystal, in VASP (24 atoms): 1,306 s on 32 vCPUs (AMD EPYC).", "rev-vdW-DF2 relaxation of the crystal, in VASP (3 atoms): 253 s on 16 vCPUs (AMD EPYC).", "rev-vdW-DF2 relaxations along the path, in VASP (3 atoms): 703 s on 16 vCPUs (AMD EPYC).", "optB88-vdW relaxation of the crystal, in VASP (3 atoms): 255 s on 16 vCPUs (AMD EPYC).", "optB88-vdW relaxations along the path, in VASP (3 atoms): 625 s on 16 vCPUs (AMD EPYC)."]}